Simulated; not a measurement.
{"series": "Wet etching by OH⁻, with 1 further water molecule: Ge(GeH₃)–GeH₃, with H or OH on the centre", "what_changes": "the number of OH groups on the centre", "about": "These values are gathered from the members' own records, and the series may have further members that aren't given here. A pair of members is compared in the methods that have both. The methods disagree on it if two put it in opposite orders, each by more than any stated margin, and it's otherwise too close to tell if one is within that margin. Signs are counted likewise. A percentage is null where the mean size is within the margin. Agreement between methods doesn't show that they're right.", "quantities": [{"quantity": "the free-energy barrier at 25 °C, in kJ/mol, as the largest rise from the separate reactants, their complex or an intermediate", "methods_and_checks": ["Each cluster is a free molecule, whose name gives the bond that breaks after a dash, or as atoms 1 and 2 of its SMILES, and one step's rate isn't a film's etch rate. The functionals' values are def2-TZVPD single points by PySCF 2.15.1, in SMD water unless another continuum is named, on B3LYP-D4's structures, which a learned potential proposed, and with B3LYP-D4's vibrations. Any CCSD(T) is Psi4 1.11's DLPNO, with MP2's correction to the basis limit and ωB97M-V's solvation. The separate reactants are the cluster alone, and the etchant with its waters, each at 1 mol/L but for water, which is pure. Every method's barrier is along the path whose top is the lowest found by ωB97M-V, though it may start from a minimum beside that path, and every method's highest free energy is on that same path, which needn't be the lowest by the other methods. These calculations missed their check against measurements. ωB97M-V's barriers are 13 kJ/mol (17%) off on average for molecules in water, and order 49 of 53 clearly different pairs rightly, but its differences are about as far off as the measured ones are large. Against films' etch rates it's 27 kJ/mol (30%) off for Si, Ge and their compounds, and 44 (54%) too low for metals' oxides. It orders only 24 of 35 clear pairs of films rightly, and wrongly makes nitride faster than silica in dilute HF, and Ge slower than Si in H₂O₂.", "The continuum alone hydrates a small ion too weakly, so with few waters the separate reactants lie too high, by tens of kJ/mol where there are none, and the levels above them are too low. The barrier can still be much higher, with so little water to carry a proton or hydrate the group that leaves.", "Water's own path also runs in such a bath, so a barrier above water's doesn't mean that this etchant slows the step."], "members": [{"member": "GeH₂(GeH₃)–GeH₃", "note": "Direct.", "ωB97M-V": 91.3, "PBE0-D3(BJ)": 87.5, "r²SCAN-D4": 74.2, "LC-ωPBE-D3(BJ)": 98.6, "ωB97M-V in C-PCM": 73.2}, {"member": "Ge(GeH₃)(OH)₂–GeH₃", "note": "Associative.", "ωB97M-V": 57.2, "PBE0-D3(BJ)": 60.7, "r²SCAN-D4": 50.6, "LC-ωPBE-D3(BJ)": 64.9, "ωB97M-V in C-PCM": 44.8}], "agreement": {"margin": 4.0, "all methods": {"on_each_member's_sign": {"agree": 2, "disagree": 0}, "on_each_pair's_order": {"agree": 1, "disagree": 0}}, "PBE0-D3(BJ) against ωB97M-V": {"on_each_member's_sign": {"agree": 2, "disagree": 0}, "on_each_pair's_order": {"agree": 1, "disagree": 0}, "mean_difference": -0.15, "mean_absolute_difference_as_percent_of_the_mean_size": 4.9, "mean_absolute_difference_in_changes_between_members_as_percent_of_their_mean_size": 21.4}, "r²SCAN-D4 against ωB97M-V": {"on_each_member's_sign": {"agree": 2, "disagree": 0}, "on_each_pair's_order": {"agree": 1, "disagree": 0}, "mean_difference": -11.8, "mean_absolute_difference_as_percent_of_the_mean_size": 16.0, "mean_absolute_difference_in_changes_between_members_as_percent_of_their_mean_size": 30.8}, "LC-ωPBE-D3(BJ) against ωB97M-V": {"on_each_member's_sign": {"agree": 2, "disagree": 0}, "on_each_pair's_order": {"agree": 1, "disagree": 0}, "mean_difference": 7.5, "mean_absolute_difference_as_percent_of_the_mean_size": 10.1, "mean_absolute_difference_in_changes_between_members_as_percent_of_their_mean_size": 1.2}, "ωB97M-V in C-PCM against ωB97M-V": {"on_each_member's_sign": {"agree": 2, "disagree": 0}, "on_each_pair's_order": {"agree": 1, "disagree": 0}, "mean_difference": -15.2, "mean_absolute_difference_as_percent_of_the_mean_size": 20.5, "mean_absolute_difference_in_changes_between_members_as_percent_of_their_mean_size": 16.7}}}, {"quantity": "the path's highest free energy above the separate reactants at 25 °C, in kJ/mol", "methods_and_checks": ["Each cluster is a free molecule, whose name gives the bond that breaks after a dash, or as atoms 1 and 2 of its SMILES, and one step's rate isn't a film's etch rate. The functionals' values are def2-TZVPD single points by PySCF 2.15.1, in SMD water unless another continuum is named, on B3LYP-D4's structures, which a learned potential proposed, and with B3LYP-D4's vibrations. Any CCSD(T) is Psi4 1.11's DLPNO, with MP2's correction to the basis limit and ωB97M-V's solvation. The separate reactants are the cluster alone, and the etchant with its waters, each at 1 mol/L but for water, which is pure. Every method's barrier is along the path whose top is the lowest found by ωB97M-V, though it may start from a minimum beside that path, and every method's highest free energy is on that same path, which needn't be the lowest by the other methods. These calculations missed their check against measurements. ωB97M-V's barriers are 13 kJ/mol (17%) off on average for molecules in water, and order 49 of 53 clearly different pairs rightly, but its differences are about as far off as the measured ones are large. Against films' etch rates it's 27 kJ/mol (30%) off for Si, Ge and their compounds, and 44 (54%) too low for metals' oxides. It orders only 24 of 35 clear pairs of films rightly, and wrongly makes nitride faster than silica in dilute HF, and Ge slower than Si in H₂O₂.", "The continuum alone hydrates a small ion too weakly, so with few waters the separate reactants lie too high, by tens of kJ/mol where there are none, and the levels above them are too low. The barrier can still be much higher, with so little water to carry a proton or hydrate the group that leaves.", "Water's own path also runs in such a bath, so a barrier above water's doesn't mean that this etchant slows the step."], "members": [{"member": "GeH₂(GeH₃)–GeH₃", "ωB97M-V": 91.3, "PBE0-D3(BJ)": 87.5, "r²SCAN-D4": 74.2, "LC-ωPBE-D3(BJ)": 98.6, "ωB97M-V in C-PCM": 73.2}, {"member": "Ge(GeH₃)(OH)₂–GeH₃", "ωB97M-V": 49.5, "PBE0-D3(BJ)": 46.8, "r²SCAN-D4": 32.2, "LC-ωPBE-D3(BJ)": 58.0, "ωB97M-V in C-PCM": 21.4}], "agreement": {"margin": 4.0, "all methods": {"on_each_member's_sign": {"agree": 2, "disagree": 0}, "on_each_pair's_order": {"agree": 1, "disagree": 0}}, "PBE0-D3(BJ) against ωB97M-V": {"on_each_member's_sign": {"agree": 2, "disagree": 0}, "on_each_pair's_order": {"agree": 1, "disagree": 0}, "mean_difference": -3.25, "mean_absolute_difference_as_percent_of_the_mean_size": 4.6, "mean_absolute_difference_in_changes_between_members_as_percent_of_their_mean_size": 2.6}, "r²SCAN-D4 against ωB97M-V": {"on_each_member's_sign": {"agree": 2, "disagree": 0}, "on_each_pair's_order": {"agree": 1, "disagree": 0}, "mean_difference": -17.2, "mean_absolute_difference_as_percent_of_the_mean_size": 24.4, "mean_absolute_difference_in_changes_between_members_as_percent_of_their_mean_size": 0.5}, "LC-ωPBE-D3(BJ) against ωB97M-V": {"on_each_member's_sign": {"agree": 2, "disagree": 0}, "on_each_pair's_order": {"agree": 1, "disagree": 0}, "mean_difference": 7.9, "mean_absolute_difference_as_percent_of_the_mean_size": 11.2, "mean_absolute_difference_in_changes_between_members_as_percent_of_their_mean_size": 2.9}, "ωB97M-V in C-PCM against ωB97M-V": {"on_each_member's_sign": {"agree": 2, "disagree": 0}, "on_each_pair's_order": {"agree": 1, "disagree": 0}, "mean_difference": -23.1, "mean_absolute_difference_as_percent_of_the_mean_size": 32.8, "mean_absolute_difference_in_changes_between_members_as_percent_of_their_mean_size": 23.9}}}]}